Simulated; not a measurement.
{"property": "ideal shear strength", "host": "CoAl", "host_structure": "B2", "load": "shear on (1 2 3) along [-1 -1 1]", "series": ["Ideal strengths of B2 CoAl", "The ideal strength of B2 crystals in shear on (1 2 3) along [-1 -1 1]"], "definition": "The crystal's (1 2 3) planes, whose normal is z, are sheared evenly towards [-1 -1 1], which is x, with its atoms and the other five stresses relaxed. The ideal strength is the first peak of the true stress against the engineering strain, along a path that keeps the cell's periodicity and the symmetry that the load leaves. It is an upper bound for a crystal with no defects, and real ones usually fail far below it.", "method": "r²SCAN, PBEsol and RPBE each relaxed the crystal and followed its own path, in VASP 6.6.1 (a patched build), in a cell of 2 atoms with 6,750 k-points and Methfessel–Paxton smearing of 0.2 eV. All values are from plane waves to 600 eV and the PAW datasets Co_sv_GW and Al. Stresses were corrected for the basis's Pulay stress. An optimiser of ours relaxed whatever the load's symmetry leaves free, until what was left should change the stress by about 1% or 0.02 GPa, though a point, even the peak, can be some 6% high where the crystal is about to give way. The highest point was then nudged, within that symmetry, and relaxed again more tightly. A fall of under 2% or 0.12 GPa isn't counted as a peak. The peak is the highest calculated point, so its strain can be off by half a step, and its stress can be about 2% low. The runs had no spin, and at the highest stress a start from parallel moments found no lower state. r²SCAN's path was tested near its highest stress, and further back if it was unstable there. The test took the phonons by finite displacements (Phonopy), at the 8 wavevectors of a supercell of 16 atoms with 432 k-points, and long waves in every direction from the elastic constants under that stress. It misses instabilities at other wavevectors, and any that has healed by that strain. Wavevectors are in the conventional cell's reciprocal vectors. There is no spin–orbit coupling, zero-point motion or temperature.", "known_errors": "On the cases calculated so far, the main method missed its check against published measurements, most of them taken from abstracts or at second hand: a crystal's lowest limit in shear differed from the stress at an indenter's first pop-in by 38% (1.9 GPa) at the median of 22 crystals, and was the higher in 12, and the order was right in 83% of the pairs whose measurements differ by over 30%. In a sample of cases, a finer k-mesh with less smearing moved most peaks by under 1%, but several metals' by up to 7%. Where a curve pauses, the mesh can also decide whether that pause counts as the first peak, and so change the value severalfold. Single points in a second code, our DFT code, on the same structures gave most peak stresses within 2%, and all over 1 GPa within 6%. A metal's first slope is less certain than its peak. ", "doubts": ["Some of these results are doubtful; see the notes after them."], "peak_stress_GPa": {"r2SCAN": 14.4, "PBEsol": 12.6, "RPBE": 11.3}, "agreement": "The methods span 3.1 GPa, or 24% of their mean size.", "strain_at_the_peak_percent": {"r2SCAN": 28.0, "PBEsol": 35.0, "RPBE": 35.0}, "how_the_path_ends": {"r2SCAN, PBEsol and RPBE": "The stress passes through a smooth peak."}, "earlier_instability": "In r²SCAN no tested phonon or long wave is clearly unstable at a strain of 21.0%, where the stress is 97% of its highest.", "peak_stress_over_modulus_under_this_load_r2SCAN": 0.115, "unstrained_crystal": {"space_group": "Pm-3m (221)", "conventional_cell_to_which_the_indices_refer": {"r2SCAN": {"a_ang": 2.82}, "PBEsol": {"a_ang": 2.824}, "RPBE": {"a_ang": 2.873}}, "modulus_under_this_load_from_the_elastic_constants_r2SCAN_GPa": 125, "the_same_from_a_parabola_through_the_path's_first_three_points_r2SCAN_GPa": 125, "structure_r2SCAN": {"cell_ang": [[-1.628, 2.175, 0.754], [-1.628, -1.74, 1.507], [1.628, 0.435, 2.261]], "atoms_ang": ["Co 0.000 0.000 0.000", "Al -0.814 0.435 2.261"]}}, "path_r2SCAN": {"columns": ["strain_percent", "stress_GPa", "energy_meV_per_atom", "volume_change_percent", "strain_along_z_percent", "the_Co–Co_bond_that_stretches_most_ang"], "rows": ["0.0 | 0.0 | 0.0 | 0.0 | 0.0 | 2.82", "1.4 | 1.67 | 0.8 | 0.0 | 0.1 | 2.841", "3.5 | 3.9 | 4.9 | 0.1 | 0.4 | 2.875", "7.0 | 6.98 | 18.3 | 0.3 | 1.0 | 2.935", "10.5 | 9.45 | 38.3 | 0.6 | 1.7 | 2.998", "14.0 | 11.4 | 63.6 | 1.0 | 2.5 | 3.063", "17.5 | 12.8 | 92.8 | 1.4 | 3.2 | 3.129", "21.0 | 13.9 | 124.9 | 1.8 | 3.9 | 3.194", "24.5 | 14.3 | 158.6 | 2.2 | 4.5 | 3.26", "28.0 | 14.4 | 192.6 | 2.6 | 5.1 | 3.325", "31.5 | 14.2 | 226.9 | 3.0 | 5.5 | 3.386", "35.0 | 13.6 | 260.8 | 3.3 | 5.6 | 3.443"]}, "tests_of_stability_r2SCAN": {"columns": ["strain_percent", "lowest_phonon", "stiffness_of_the_softest_long_wave_GPa"], "rows": ["21.0 | 3.03 THz at q = (0, 0.5, 0.5) | 20.6"]}, "path_PBEsol_strain_percent_and_stress_GPa": "0.0 0.0; 1.4 1.3; 3.5 3.02; 7.0 5.43; 10.5 7.51; 14.0 9.26; 17.5 10.4; 21.0 11.0; 24.5 11.5; 28.0 12.1; 31.5 12.6; 35.0 12.6; 38.5 12.6; 42.0 12.3", "path_RPBE_strain_percent_and_stress_GPa": "0.0 0.0; 1.4 1.13; 3.5 2.62; 7.0 4.77; 10.5 6.61; 14.0 8.17; 17.5 9.25; 21.0 9.8; 24.5 10.2; 28.0 10.8; 31.5 11.2; 35.0 11.3; 38.5 11.2; 42.0 11.0", "at_the_highest_stress_r2SCAN": {"space_group": "P-1 (2)", "stresses_xx_yy_zz_yz_xz_xy_GPa_tension_positive": [0.0, 0.0, 0.0, 0.0, 14.4, 0.0], "bonds_in_the_cell_with_their_lengths_unstrained_and_here_ang": ["1 Co–Co: 2.82 to 3.33", "1 Al–Al: 2.82 to 3.33", "2 Co–Al: 2.44 to 2.58", "2 Co–Al: 2.44 to 2.53", "2 Co–Al: 2.44 to 2.44", "2 Co–Al: 2.44 to 2.43", "1 Co–Co: 2.82 to 2.65", "1 Al–Al: 2.82 to 2.65", "1 Co–Co: 2.82 to 2.62", "1 Al–Al: 2.82 to 2.62"], "structure": {"cell_ang": [[-1.345, 2.141, 0.792], [-1.265, -1.662, 1.584], [2.276, 0.479, 2.376]], "atoms_ang": ["Co 0.000 0.000 0.000", "Al -0.167 0.479 2.376"]}}, "notes_on_the_results": {"doubts": ["That order isn't included."]}, "run_times": ["r²SCAN relaxation of the crystal, in VASP (2 atoms): 185 s on 16 vCPUs (Intel Xeon).", "r²SCAN relaxations along the path, in VASP, 3 runs (2 atoms): 1,230 to 1,479 s each on 16 vCPUs (AMD EPYC, Intel Xeon).", "r²SCAN single point at the peak, and a trial of moments, in VASP (2 atoms): 923 s on 16 vCPUs (Intel Xeon).", "r²SCAN phonons and stiffness of the unstrained crystal, in VASP (32 atoms): 1,684 s on 32 vCPUs (AMD EPYC).", "r²SCAN phonons and stiffness of the strained crystal, in VASP (16 atoms): 8,057 s on 32 vCPUs (AMD EPYC).", "PBEsol relaxation of the crystal, in VASP (2 atoms): 27 s on 16 vCPUs (Intel Xeon).", "PBEsol relaxations along the path, in VASP, 2 runs (2 atoms): 407 to 1,270 s each on 16 vCPUs (AMD EPYC).", "RPBE relaxation of the crystal, in VASP (2 atoms): 32 s on 16 vCPUs (Intel Xeon).", "RPBE relaxations along the path, in VASP, 2 runs (2 atoms): 984 to 1,292 s each on 16 vCPUs (AMD EPYC, Intel Xeon)."]}